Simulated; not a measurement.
{"series": "Wet etching by HO₂⁻, keeping its O–O bond, with 3 further water molecules: Si(OH)₃ bound to another Si through O", "what_changes": "the group that leaves", "about": "These values are gathered from the members' own records, and the series may have further members that aren't given here. A pair of members is compared in the methods that have both. The methods disagree on it if two put it in opposite orders, each by more than any stated margin, and it's otherwise too close to tell if one is within that margin. Signs are counted likewise. A percentage is null where the mean size is within the margin. Agreement between methods doesn't show that they're right.", "quantities": [{"quantity": "the free-energy barrier at 25 °C, in kJ/mol, as the largest rise from the separate reactants, their complex or an intermediate", "methods_and_checks": ["Each cluster is a free molecule, whose name gives the bond that breaks after a dash, or as atoms 1 and 2 of its SMILES, and one step's rate isn't a film's etch rate. The functionals' values are def2-TZVPD single points by PySCF 2.15.1, in SMD water unless another continuum is named, on B3LYP-D4's structures, which a learned potential proposed, and with B3LYP-D4's vibrations. Any CCSD(T) is Psi4 1.11's DLPNO, with MP2's correction to the basis limit and ωB97M-V's solvation. The separate reactants are the cluster alone, and the etchant with its waters, each at 1 mol/L but for water, which is pure. Every method's barrier is along the path whose top is the lowest found by ωB97M-V, though it may start from a minimum beside that path, and every method's highest free energy is on that same path, which needn't be the lowest by the other methods. These calculations missed their check against measurements. ωB97M-V's barriers are 13 kJ/mol (17%) off on average for molecules in water, and order 49 of 53 clearly different pairs rightly, but its differences are about as far off as the measured ones are large. Against films' etch rates it's 27 kJ/mol (30%) off for Si, Ge and their compounds, and 44 (54%) too low for metals' oxides. It orders only 24 of 35 clear pairs of films rightly, and wrongly makes nitride faster than silica in dilute HF, and Ge slower than Si in H₂O₂."], "members": [{"member": "Si(OH)₃–OSiH₃", "note": "Associative.", "ωB97M-V": 66.1, "PBE0-D3(BJ)": 69.5, "r²SCAN-D4": 64.0, "LC-ωPBE-D3(BJ)": 71.7, "CCSD(T)": 68.2, "ωB97M-V in C-PCM": 60.1}, {"member": "Si(OH)₃–OSi(OH)₃", "note": "Associative.", "ωB97M-V": 58.7, "PBE0-D3(BJ)": 64.6, "r²SCAN-D4": 59.2, "LC-ωPBE-D3(BJ)": 63.1, "ωB97M-V in C-PCM": 58.4}], "agreement": {"margin": 4.0, "all methods": {"on_each_member's_sign": {"agree": 2, "disagree": 0}, "on_each_pair's_order": {"agree": 0, "disagree": 0, "too_close_to_tell": 1}}, "PBE0-D3(BJ) against ωB97M-V": {"on_each_member's_sign": {"agree": 2, "disagree": 0}, "on_each_pair's_order": {"agree": 1, "disagree": 0}, "mean_difference": 4.65, "mean_absolute_difference_as_percent_of_the_mean_size": 7.5, "mean_absolute_difference_in_changes_between_members_as_percent_of_their_mean_size": 33.8}, "r²SCAN-D4 against ωB97M-V": {"on_each_member's_sign": {"agree": 2, "disagree": 0}, "on_each_pair's_order": {"agree": 1, "disagree": 0}, "mean_difference": -0.8, "mean_absolute_difference_as_percent_of_the_mean_size": 2.1, "mean_absolute_difference_in_changes_between_members_as_percent_of_their_mean_size": 35.1}, "LC-ωPBE-D3(BJ) against ωB97M-V": {"on_each_member's_sign": {"agree": 2, "disagree": 0}, "on_each_pair's_order": {"agree": 1, "disagree": 0}, "mean_difference": 5.0, "mean_absolute_difference_as_percent_of_the_mean_size": 8.0, "mean_absolute_difference_in_changes_between_members_as_percent_of_their_mean_size": 16.2}, "ωB97M-V in C-PCM against ωB97M-V": {"on_each_member's_sign": {"agree": 2, "disagree": 0}, "on_each_pair's_order": {"agree": 0, "disagree": 0, "too_close_to_tell": 1}, "mean_difference": -3.15, "mean_absolute_difference_as_percent_of_the_mean_size": 5.0, "mean_absolute_difference_in_changes_between_members_as_percent_of_their_mean_size": 77.0}}}, {"quantity": "the path's highest free energy above the separate reactants at 25 °C, in kJ/mol", "methods_and_checks": ["Each cluster is a free molecule, whose name gives the bond that breaks after a dash, or as atoms 1 and 2 of its SMILES, and one step's rate isn't a film's etch rate. The functionals' values are def2-TZVPD single points by PySCF 2.15.1, in SMD water unless another continuum is named, on B3LYP-D4's structures, which a learned potential proposed, and with B3LYP-D4's vibrations. Any CCSD(T) is Psi4 1.11's DLPNO, with MP2's correction to the basis limit and ωB97M-V's solvation. The separate reactants are the cluster alone, and the etchant with its waters, each at 1 mol/L but for water, which is pure. Every method's barrier is along the path whose top is the lowest found by ωB97M-V, though it may start from a minimum beside that path, and every method's highest free energy is on that same path, which needn't be the lowest by the other methods. These calculations missed their check against measurements. ωB97M-V's barriers are 13 kJ/mol (17%) off on average for molecules in water, and order 49 of 53 clearly different pairs rightly, but its differences are about as far off as the measured ones are large. Against films' etch rates it's 27 kJ/mol (30%) off for Si, Ge and their compounds, and 44 (54%) too low for metals' oxides. It orders only 24 of 35 clear pairs of films rightly, and wrongly makes nitride faster than silica in dilute HF, and Ge slower than Si in H₂O₂."], "members": [{"member": "Si(OH)₃–OSiH₃", "ωB97M-V": 61.2, "PBE0-D3(BJ)": 59.5, "r²SCAN-D4": 52.2, "LC-ωPBE-D3(BJ)": 69.0, "CCSD(T)": 66.0, "ωB97M-V in C-PCM": 50.6}, {"member": "Si(OH)₃–OSi(OH)₃", "ωB97M-V": 48.6, "PBE0-D3(BJ)": 45.8, "r²SCAN-D4": 38.1, "LC-ωPBE-D3(BJ)": 56.9, "ωB97M-V in C-PCM": 40.0}], "agreement": {"margin": 4.0, "all methods": {"on_each_member's_sign": {"agree": 2, "disagree": 0}, "on_each_pair's_order": {"agree": 1, "disagree": 0}}, "PBE0-D3(BJ) against ωB97M-V": {"on_each_member's_sign": {"agree": 2, "disagree": 0}, "on_each_pair's_order": {"agree": 1, "disagree": 0}, "mean_difference": -2.25, "mean_absolute_difference_as_percent_of_the_mean_size": 4.1, "mean_absolute_difference_in_changes_between_members_as_percent_of_their_mean_size": 8.7}, "r²SCAN-D4 against ωB97M-V": {"on_each_member's_sign": {"agree": 2, "disagree": 0}, "on_each_pair's_order": {"agree": 1, "disagree": 0}, "mean_difference": -9.75, "mean_absolute_difference_as_percent_of_the_mean_size": 17.8, "mean_absolute_difference_in_changes_between_members_as_percent_of_their_mean_size": 11.9}, "LC-ωPBE-D3(BJ) against ωB97M-V": {"on_each_member's_sign": {"agree": 2, "disagree": 0}, "on_each_pair's_order": {"agree": 1, "disagree": 0}, "mean_difference": 8.05, "mean_absolute_difference_as_percent_of_the_mean_size": 14.7, "mean_absolute_difference_in_changes_between_members_as_percent_of_their_mean_size": 4.0}, "ωB97M-V in C-PCM against ωB97M-V": {"on_each_member's_sign": {"agree": 2, "disagree": 0}, "on_each_pair's_order": {"agree": 1, "disagree": 0}, "mean_difference": -9.6, "mean_absolute_difference_as_percent_of_the_mean_size": 17.5, "mean_absolute_difference_in_changes_between_members_as_percent_of_their_mean_size": 15.9}}}]}